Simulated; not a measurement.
{"series": "The ideal strength of hexagonal-diamond crystals in shear on (0 0 0 1) along [2 -1 -1 0]", "what_changes": "the crystal", "about": "These values are gathered from the members' own records, and the series may have further members that aren't given here. A pair of members is compared in the methods that have both. The methods disagree on it if two put it in opposite orders, each by more than any stated margin, and it's otherwise too close to tell if one is within that margin. Signs are counted likewise. A percentage is null where the mean size is within the margin. Agreement between methods doesn't show that they're right.", "quantities": [{"quantity": "the peak stress, in GPa", "methods_and_checks": ["The ideal strength is the first peak of the true stress against the engineering strain, along a path that keeps the cell's periodicity and the symmetry that the load leaves. It is an upper bound for a crystal with no defects, and real ones usually fail far below it. Each functional followed its own path in VASP 6.6.1 (a patched build), but any value of HSE06's is an estimate from a single point. On the cases calculated so far, the main method missed its check against published measurements, most of them taken from abstracts or at second hand: a crystal's lowest limit in shear differed from the stress at an indenter's first pop-in by 38% (1.9 GPa) at the median of 22 crystals, and was the higher in 12, and the order was right in 83% of the pairs whose measurements differ by over 30%."], "members": [{"member": "hexagonal-diamond Si", "r2SCAN": 10.0, "PBEsol": 7.59, "RPBE": 8.63, "HSE06": 11.5}, {"member": "hexagonal-diamond Ge", "r2SCAN": 7.12, "PBEsol": 5.51, "RPBE": 5.46, "HSE06": 7.59}], "agreement": {"margin": 0.2, "all methods": {"on_each_member's_sign": {"agree": 2, "disagree": 0}, "on_each_pair's_order": {"agree": 1, "disagree": 0}}, "PBEsol against r2SCAN": {"on_each_member's_sign": {"agree": 2, "disagree": 0}, "on_each_pair's_order": {"agree": 1, "disagree": 0}, "mean_difference": -2.01, "mean_absolute_difference_as_percent_of_the_mean_size": 23.5, "mean_absolute_difference_in_changes_between_members_as_percent_of_their_mean_size": 27.8}, "RPBE against r2SCAN": {"on_each_member's_sign": {"agree": 2, "disagree": 0}, "on_each_pair's_order": {"agree": 1, "disagree": 0}, "mean_difference": -1.51, "mean_absolute_difference_as_percent_of_the_mean_size": 17.7, "mean_absolute_difference_in_changes_between_members_as_percent_of_their_mean_size": 10.1}, "HSE06 against r2SCAN": {"on_each_member's_sign": {"agree": 2, "disagree": 0}, "on_each_pair's_order": {"agree": 1, "disagree": 0}, "mean_difference": 0.985, "mean_absolute_difference_as_percent_of_the_mean_size": 11.5, "mean_absolute_difference_in_changes_between_members_as_percent_of_their_mean_size": 35.8}}}, {"quantity": "the strain at the peak, in per cent", "methods_and_checks": ["The ideal strength is the first peak of the true stress against the engineering strain, along a path that keeps the cell's periodicity and the symmetry that the load leaves. It is an upper bound for a crystal with no defects, and real ones usually fail far below it. Each functional followed its own path in VASP 6.6.1 (a patched build), but any value of HSE06's is an estimate from a single point. On the cases calculated so far, the main method missed its check against published measurements, most of them taken from abstracts or at second hand: a crystal's lowest limit in shear differed from the stress at an indenter's first pop-in by 38% (1.9 GPa) at the median of 22 crystals, and was the higher in 12, and the order was right in 83% of the pairs whose measurements differ by over 30%."], "members": [{"member": "hexagonal-diamond Si", "r2SCAN": 24.5, "PBEsol": 23.0, "RPBE": 24.5}, {"member": "hexagonal-diamond Ge", "r2SCAN": 24.5, "PBEsol": 21.0, "RPBE": 22.9}], "agreement": {"margin": 2.0, "all methods": {"on_each_member's_sign": {"agree": 2, "disagree": 0}, "on_each_pair's_order": {"agree": 0, "disagree": 0, "too_close_to_tell": 1}}, "PBEsol against r2SCAN": {"on_each_member's_sign": {"agree": 2, "disagree": 0}, "on_each_pair's_order": {"agree": 0, "disagree": 0, "too_close_to_tell": 1}, "mean_difference": -2.5, "mean_absolute_difference_as_percent_of_the_mean_size": 10.2, "mean_absolute_difference_in_changes_between_members_as_percent_of_their_mean_size": null}, "RPBE against r2SCAN": {"on_each_member's_sign": {"agree": 2, "disagree": 0}, "on_each_pair's_order": {"agree": 0, "disagree": 0, "too_close_to_tell": 1}, "mean_difference": -0.8, "mean_absolute_difference_as_percent_of_the_mean_size": 3.3, "mean_absolute_difference_in_changes_between_members_as_percent_of_their_mean_size": null}}}]}